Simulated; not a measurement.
{"material": "P4₂/mbc PdSe(100) on R-3m GaGeTe(0001)", "family": "junctions of semiconductors and insulators", "design": {"substrate": "GaGeTe", "film": "PdSe", "fit": 1}, "method": "One abrupt interface between two stoichiometric slabs in vacuum, at 0 K, with the film strained to the substrate. Indices are on the axes of each space group's standard setting. Each crystal was relaxed beforehand in r²SCAN+rVV10 in VASP. The learned potential PET-MAD ranked its faces and endings, and with D3 chose the arrangement, and but for magnetic metals and some other magnets set the film's thinning and inner displacements and each slab's far face, which DFT holds as they are. r²SCAN+rVV10 in our DFT code (PAW, 480 eV, dipole correction) relaxed up to 6 Å on each side of the interface, and the same atoms of each slab alone, for up to three pairs of endings. The values are those of the pair with the highest work of separation less the cost of its two cuts, which is the potential's less what the bare slabs gain in DFT. Band edges are those of the unstrained bulk crystals in HSE06, plus any spin–orbit shift from r²SCAN in VASP, lined up by the atoms' potentials in each slab's middle, and followed to the interface along any field there.", "check_against_measurements": {"summary": "The valence offsets were compared with published measurements on 103 pairs, whatever face was measured, and the conduction offsets on 40, many of them derived from measured gaps. They were 0.91 and 0.93 eV off (root mean square). Half of the valence offsets were within 0.38 eV, but 19 missed by over 1 eV, and the worst by 3.9 eV. Sorted afterwards, those with a face that is said to be made neutral by a partly filled plane, or with a warning of a field, did no better than predicting no change, and those with a gap of over 6 eV were about 1.2 eV off. The work and the dipole are unchecked. About a fifth of the library was added after this comparison: most of its magnets, ordered alloys and semimetals, every crystal of over 24 atoms, and those with Pr, Nd or a noble gas.", "properties": {"valence offset": {"bar": "missed, with a mean error in a change of 0.92 eV, against a bar of 0.35 and 1.76 for predicting no change", "least_change_taken_as_resolved": "0.95 eV"}, "conduction offset": {"bar": "missed, with a mean error in a change of 0.70 eV, against a bar of 0.35 and 1.42 for predicting no change", "least_change_taken_as_resolved": "0.95 eV"}}}, "known_limit": "Our DFT code often warns that a k-mesh, which is shifted off Γ, lacks the crystal's symmetry. For 107 bulk crystals with that warning, the HSE06 gaps were within 0.1 eV of VASP's. Its effect on the slabs is untested.", "warnings": ["Spin–orbit coupling may close or invert GaGeTe's gap, which these edges don't allow for, so they may be out by a few tenths of an eV.", "Only those faces of PdSe that have small cells were tried, so it may have one of lower energy.", "Nothing tests how far the two crystals would react in time, or whether this interface could be grown. Other faces, endings or oxygen contents can give very different values."], "caution": "Some of these results are doubtful; see the notes after them.", "substrate": {"formula": "GaGeTe", "space_group": "R-3m", "lattice_lengths_A": [4.054, 4.054, 35.182], "face": "(0001)", "cells_in_the_ending": 1, "outer_planes_before_relaxing": "Te, Ga at 1.3 Å", "on_the_relaxed_bare_face": "each element's outermost atom lies at a depth of 0.0 Å for Te, 1.3 Å for Ga and 3.7 Å for Ge", "hse06_gap_eV": 0.8, "r2scan_rvv10_gap_without_spin_orbit_coupling_eV": 0.51, "spin_orbit_coupling_included": true, "bare_ionisation_energy_eV": 4.63, "bare_electron_affinity_eV": 3.82}, "film": {"formula": "PdSe", "space_group": "P4_2/mbc", "lattice_lengths_A": [11.649, 11.649, 7.026], "face": "(100)", "cells_in_the_ending": 1, "outer_planes_before_relaxing": "Pd, Pd₂Se₄ at 0.7 Å, Pd₂ at 1.1 Å, Se₂ at 1.5 Å", "on_the_relaxed_bare_face": "each element's outermost atom lies at a depth of 0.0 Å for Se and 0.1 Å for Pd", "note": "The lattice lengths are the unstrained crystal's, and the bare levels the strained film's.", "hse06_gap_eV": 0.91, "r2scan_rvv10_gap_without_spin_orbit_coupling_eV": 0.36, "spin_orbit_coupling_included": true, "bare_ionisation_energy_eV": 6.01, "bare_electron_affinity_eV": 5.1}, "fit": "1 cell of PdSe(100) on 6 of GaGeTe(0001), with [001] along [10-10], in 85.4 Å² and 168 atoms; the film is strained by +4.4% and −0.1% in the plane and −1.4% along its normal", "values": {"valence_offset_eV": -0.43, "conduction_offset_eV": -0.32, "work_of_separation_J_per_m2": 0.42, "shortest_distance_across_A": 2.75, "interface_dipole_eV": 0.95, "alignment": "staggered (type II), with the lower conduction edge in PdSe and the higher valence edge in GaGeTe"}, "standard_errors": {"valence_offset_eV": 0.05, "conduction_offset_eV": 0.05, "interface_dipole_eV": 0.09, "shortest_distance_across_A": 0.03}, "definitions": {"valence_offset_eV": "The film's valence edge less the substrate's.", "conduction_offset_eV": "The film's conduction edge less the substrate's.", "work_of_separation_J_per_m2": "The energy to part the interface into two relaxed slabs, with the film still strained.", "shortest_distance_across_A": "The shortest distance between an atom of the substrate and one of the film.", "interface_dipole_eV": "How far joining raises the film's levels against the substrate's, from where a common vacuum level puts them.", "standard_errors": "Rough allowances for tied endings, a field in a slab, charge in r²SCAN's bands or a semimetal's gap on the k-mesh. They aren't statistical, and leave out the method's own error."}, "search": ["the learned potential PET-MAD, with D3's dispersion, relaxed 32 placings of 2 pairs of endings, and has a work of separation of 0.47 J/m² for this one", "GaGeTe ends, before relaxing and in one cell of its face, in Te, Ga at 1.3 Å", "PdSe ends, before relaxing and in one cell of its face, in Pd, Pd₂Se₄ at 0.7 Å, Pd₂ at 1.1 Å, Se₂ at 1.5 Å"], "other_endings": ["in the same DFT with PdSe ending in Pd, Se₂ at 0.6 Å, Pd₂ at 1.1 Å, Pd₂Se₄ at 1.5 Å, which ranks 0.01 J/m² behind: valence offset −0.53 eV, conduction offset −0.42 eV, dipole +0.77 eV and work of separation 0.42 J/m², with a bare ionisation energy of 5.92 eV for PdSe and Pd–Te nearest across (its joined cell's furthest atom, of Pd, moved 1.04 Å; less sure, for next to no gap in the joined cell and states deep in a bare slab's gap)", "another pair of endings ties with the first, in this ranking or in the potential's alone, so its values could have come first"], "bonding": "shortest distance across 2.75 Å (Pd–Te, the film's atom first); contacts within 1.17 times their covalent radii and 0.7 Å of both atoms' shortest: Pd–Te 2.3 per nm² at 2.75–3.16 Å", "structure": {"cell_A": [[0.0, 7.022, 0.0], [-12.162, 0.0, 0.0], [0.0, 0.0, 57.6]], "symbols": "Te Ga Ge Ge Ga Te Te Ga Ge Ge Ga Te Te Ga Ge Ge Ga Te Te Ga Ge Ge Ga Te Te Ga Ge Ge Ga Te Te Ga Ge Ge Ga Te Te Ga Ge Ge Ga Te Te Ga Ge Ge Ga Te Te Ga Ge Ge Ga Te Te Ga Ge Ge Ga Te Te Ga Ge Ge Ga Te Te Ga Ge Ge Ga Te Pd Se Se Se Se Pd Pd Pd Pd Se Se Pd Pd Se Se Pd Pd Pd Pd Se Se Se Se Pd Pd Se Se Se Se Pd Pd Pd Pd Se Se Pd Pd Se Se Pd Pd Pd Pd Se Se Se Se Pd Pd Se Se Se Se Pd Pd Pd Pd Se Se Pd Pd Se Se Pd Pd Pd Pd Se Se Se Se Pd Pd Se Se Se Se Pd Pd Pd Pd Se Se Pd Pd Se Se Pd Pd Pd Pd Se Se Se Se Pd", "substrate_atoms": 72, "positions_from_the_learned_potential_A": [[-8.1, 0.0, 7.12], [-6.07, 1.17, 8.38], [-6.08, 1.17, 10.8], [-8.11, 2.34, 11.62], [-8.11, 2.34, 14.04], [-6.08, 3.51, 15.3], [-8.11, 2.34, 18.87], [-10.13, 3.51, 20.13], [-6.08, 3.51, 22.55], [-6.08, 1.17, 23.35], [-6.1, 1.16, 25.77], [-8.12, 2.34, 27.0], [-10.13, 3.51, 7.12], [-8.1, 4.68, 8.38], [-8.11, 4.68, 10.8], [-10.13, 5.85, 11.62], [-10.13, 5.85, 14.04], [-8.11, 7.02, 15.3], [-10.13, 5.85, 18.87], [-12.16, 7.02, 20.13], [-8.11, 7.02, 22.55], [-8.11, 4.69, 23.36], [-8.07, 4.68, 25.79], [-10.1, 5.84, 27.05], [-4.05, 0.0, 7.12], [-2.02, 1.17, 8.38], [-2.03, 1.17, 10.8], [-4.05, 2.34, 11.62], [-4.05, 2.34, 14.04], [-2.03, 3.51, 15.3], [-4.05, 2.34, 18.87], [-6.08, 3.51, 20.13], [-2.03, 3.51, 22.55], [-2.04, 1.18, 23.38], [-2.04, 1.18, 25.82], [-4.13, 2.35, 27.09], [-6.07, 3.51, 7.12], [-4.05, 4.68, 8.38], [-4.05, 4.68, 10.8], [-6.08, 5.85, 11.62], [-6.08, 5.85, 14.04], [-4.05, 7.02, 15.3], [-6.08, 5.85, 18.87], [-8.11, 7.02, 20.13], [-4.05, 7.02, 22.55], [-4.05, 4.68, 23.36], [-4.06, 4.68, 25.78], [-6.05, 5.86, 27.06], [-12.15, 0.0, 7.12], [-10.13, 1.17, 8.38], [-10.13, 1.17, 10.8], [-12.16, 2.34, 11.62], [-0.0, 2.34, 14.04], [-10.13, 3.51, 15.3], [-12.16, 2.34, 18.87], [-2.03, 3.51, 20.13], [-10.13, 3.51, 22.55], [-10.14, 1.17, 23.36], [-10.16, 1.18, 25.79], [-0.01, 2.33, 27.08], [-2.02, 3.51, 7.12], [-12.16, 4.68, 8.38], [-12.16, 4.68, 10.8], [-2.03, 5.85, 11.62], [-2.03, 5.85, 14.04], [-0.0, 7.02, 15.3], [-2.03, 5.85, 18.87], [-4.05, 7.02, 20.13], [-0.0, 7.02, 22.55], [-12.16, 4.68, 23.36], [-12.15, 4.65, 25.8], [-2.02, 5.84, 27.02], [-7.06, 5.81, 50.45], [-4.71, 4.04, 50.47], [-4.71, 0.54, 50.48], [-12.01, 0.49, 50.31], [-12.02, 4.1, 50.32], [-2.27, 0.85, 50.09], [-2.27, 3.73, 50.09], [-10.4, 2.3, 49.93], [-6.38, 2.29, 49.97], [-8.29, 3.85, 49.67], [-8.3, 0.74, 49.66], [-5.01, 5.81, 48.76], [-11.41, 5.8, 48.61], [-2.15, 3.82, 47.7], [-2.16, 0.75, 47.7], [-0.16, 2.28, 47.48], [-4.05, 2.29, 47.23], [-8.2, 3.99, 47.21], [-8.21, 0.6, 47.21], [-5.71, 0.45, 47.1], [-5.7, 4.15, 47.1], [-10.69, 0.51, 47.03], [-10.68, 4.06, 47.04], [-1.87, 5.8, 46.33], [-5.09, 5.82, 45.39], [-8.41, 4.03, 44.76], [-8.41, 0.58, 44.75], [-1.25, 4.18, 44.6], [-1.25, 0.39, 44.6], [-10.9, 0.57, 44.57], [-10.9, 4.0, 44.58], [-2.91, 2.29, 44.4], [-6.73, 2.31, 44.26], [-4.81, 0.74, 43.9], [-4.79, 3.86, 43.9], [-7.82, 5.8, 43.23], [-1.74, 5.8, 42.8], [-10.89, 0.74, 42.13], [-10.87, 3.85, 42.13], [-0.65, 2.3, 41.77], [-8.99, 2.29, 41.62], [-4.82, 4.0, 41.45], [-4.82, 0.56, 41.45], [-7.33, 4.18, 41.43], [-7.33, 0.39, 41.42], [-2.33, 0.58, 41.28], [-2.32, 4.03, 41.27], [-11.17, 5.82, 40.64], [-7.92, 5.8, 39.65], [-4.6, 4.02, 39.0], [-4.6, 0.56, 39.02], [-11.75, 0.41, 38.86], [-11.75, 4.21, 38.86], [-2.1, 0.6, 38.84], [-2.1, 4.02, 38.83], [-10.09, 2.3, 38.67], [-6.28, 2.29, 38.52], [-8.19, 3.85, 38.16], [-8.21, 0.74, 38.16], [-5.18, 5.82, 37.49], [-11.27, 5.81, 37.06], [-2.11, 3.85, 36.39], [-2.13, 0.74, 36.39], [-0.19, 2.29, 36.03], [-4.01, 2.3, 35.88], [-8.18, 4.03, 35.71], [-8.18, 0.59, 35.71], [-5.67, 0.41, 35.68], [-5.67, 4.21, 35.68], [-10.68, 0.56, 35.53], [-10.68, 4.02, 35.54], [-1.83, 5.8, 34.9], [-5.11, 5.82, 33.91], [-8.41, 4.03, 33.3], [-8.41, 0.6, 33.29], [-1.23, 4.18, 33.15], [-1.23, 0.41, 33.15], [-10.91, 0.6, 33.08], [-10.91, 4.0, 33.09], [-2.87, 2.3, 32.98], [-6.74, 2.31, 32.77], [-4.79, 0.76, 32.5], [-4.78, 3.85, 32.5], [-7.71, 5.82, 31.83], [-1.84, 5.81, 31.42], [-10.9, 0.73, 30.64], [-10.91, 3.89, 30.64], [-0.76, 2.3, 30.18], [-9.03, 2.31, 30.43], [-4.85, 3.74, 30.08], [-4.86, 0.84, 30.09], [-7.39, 4.12, 30.04], [-7.4, 0.49, 30.03], [-2.44, 0.55, 29.87], [-2.43, 4.06, 29.85], [-9.42, 5.81, 29.71]], "relaxed_positions_A": [[-8.1, 0.0, 7.12], [-6.07, 1.17, 8.38], [-6.08, 1.17, 10.8], [-8.11, 2.34, 11.62], [-8.11, 2.34, 14.04], [-6.08, 3.51, 15.3], [-8.11, 2.34, 18.87], [-10.13, 3.51, 20.13], [-6.08, 3.51, 22.55], [-6.08, 1.16, 23.33], [-6.1, 1.15, 25.75], [-8.12, 2.33, 26.99], [-10.13, 3.51, 7.12], [-8.1, 4.68, 8.38], [-8.11, 4.68, 10.8], [-10.13, 5.85, 11.62], [-10.13, 5.85, 14.04], [-8.11, 7.02, 15.3], [-10.13, 5.85, 18.87], [-12.16, 7.02, 20.13], [-8.11, 7.02, 22.55], [-8.11, 4.68, 23.34], [-8.07, 4.68, 25.78], [-10.1, 5.84, 27.04], [-4.05, 0.0, 7.12], [-2.02, 1.17, 8.38], [-2.03, 1.17, 10.8], [-4.05, 2.34, 11.62], [-4.05, 2.34, 14.04], [-2.03, 3.51, 15.3], [-4.05, 2.34, 18.87], [-6.08, 3.51, 20.13], [-2.03, 3.51, 22.55], [-2.04, 1.17, 23.36], [-2.05, 1.18, 25.81], [-4.14, 2.34, 27.08], [-6.07, 3.51, 7.12], [-4.05, 4.68, 8.38], [-4.05, 4.68, 10.8], [-6.08, 5.85, 11.62], [-6.08, 5.85, 14.04], [-4.05, 7.02, 15.3], [-6.08, 5.85, 18.87], [-8.11, 7.02, 20.13], [-4.05, 7.02, 22.55], [-4.05, 4.67, 23.34], [-4.06, 4.68, 25.77], [-6.05, 5.86, 27.03], [-12.15, 0.0, 7.12], [-10.13, 1.17, 8.38], [-10.13, 1.17, 10.8], [-12.16, 2.34, 11.62], [0.0, 2.34, 14.04], [-10.13, 3.51, 15.3], [-12.16, 2.34, 18.87], [-2.03, 3.51, 20.13], [-10.13, 3.51, 22.55], [-10.14, 1.16, 23.34], [-10.16, 1.17, 25.77], [0.0, 2.33, 27.07], [-2.02, 3.51, 7.12], [-12.16, 4.68, 8.38], [-12.16, 4.68, 10.8], [-2.03, 5.85, 11.62], [-2.03, 5.85, 14.04], [0.0, 7.02, 15.3], [-2.03, 5.85, 18.87], [-4.05, 7.02, 20.13], [0.0, 7.02, 22.55], [-12.16, 4.68, 23.35], [-12.15, 4.65, 25.78], [-2.01, 5.84, 27.01], [-7.1, 5.81, 50.45], [-4.74, 4.04, 50.48], [-4.74, 0.54, 50.48], [-12.05, 0.49, 50.32], [-12.05, 4.1, 50.33], [-2.3, 0.85, 50.1], [-2.3, 3.73, 50.1], [-10.44, 2.29, 49.94], [-6.42, 2.29, 49.97], [-8.33, 3.85, 49.67], [-8.34, 0.74, 49.66], [-5.04, 5.8, 48.77], [-11.44, 5.8, 48.62], [-2.19, 3.82, 47.71], [-2.19, 0.75, 47.71], [-0.2, 2.28, 47.49], [-4.08, 2.29, 47.23], [-8.24, 3.99, 47.22], [-8.24, 0.6, 47.22], [-5.75, 0.44, 47.11], [-5.74, 4.15, 47.1], [-10.72, 0.51, 47.04], [-10.72, 4.05, 47.04], [-1.91, 5.79, 46.34], [-5.12, 5.82, 45.4], [-8.44, 4.03, 44.77], [-8.44, 0.58, 44.76], [-1.29, 4.18, 44.61], [-1.29, 0.38, 44.61], [-10.94, 0.56, 44.58], [-10.94, 3.99, 44.58], [-2.95, 2.29, 44.41], [-6.76, 2.3, 44.26], [-4.84, 0.74, 43.9], [-4.83, 3.85, 43.91], [-7.86, 5.8, 43.24], [-1.78, 5.8, 42.81], [-10.92, 0.74, 42.14], [-10.91, 3.85, 42.13], [-0.68, 2.3, 41.78], [-9.02, 2.29, 41.63], [-4.86, 3.99, 41.45], [-4.86, 0.56, 41.46], [-7.37, 4.18, 41.44], [-7.37, 0.38, 41.43], [-2.36, 0.57, 41.28], [-2.36, 4.03, 41.27], [-11.21, 5.81, 40.64], [-7.95, 5.79, 39.66], [-4.63, 4.01, 39.01], [-4.63, 0.56, 39.02], [-11.79, 0.41, 38.87], [-11.79, 4.2, 38.87], [-2.14, 0.59, 38.84], [-2.14, 4.02, 38.84], [-10.13, 2.3, 38.68], [-6.31, 2.28, 38.53], [-8.23, 3.85, 38.16], [-8.25, 0.73, 38.17], [-5.22, 5.81, 37.49], [-11.3, 5.81, 37.06], [-2.15, 3.84, 36.39], [-2.16, 0.74, 36.39], [-0.23, 2.29, 36.03], [-4.05, 2.3, 35.88], [-8.21, 4.02, 35.72], [-8.22, 0.59, 35.72], [-5.71, 0.41, 35.69], [-5.71, 4.2, 35.69], [-10.71, 0.56, 35.53], [-10.71, 4.01, 35.54], [-1.86, 5.8, 34.9], [-5.13, 5.82, 33.9], [-8.41, 4.03, 33.3], [-8.41, 0.58, 33.3], [-1.25, 4.18, 33.14], [-1.25, 0.4, 33.14], [-10.91, 0.59, 33.09], [-10.91, 4.0, 33.09], [-2.89, 2.3, 33.0], [-6.74, 2.31, 32.77], [-4.79, 0.76, 32.5], [-4.78, 3.85, 32.5], [-7.68, 5.82, 31.8], [-1.85, 5.81, 31.38], [-10.91, 0.72, 30.63], [-10.91, 3.89, 30.63], [-0.75, 2.3, 30.13], [-9.04, 2.31, 30.39], [-4.88, 3.75, 30.08], [-4.88, 0.85, 30.09], [-7.39, 4.12, 30.01], [-7.4, 0.49, 30.0], [-2.46, 0.56, 29.85], [-2.46, 4.04, 29.83], [-9.42, 5.82, 29.71]], "largest_force_eV_per_A": 0.043}, "notes_on_the_results": {"warnings": ["The joined cell has next to no gap in r²SCAN, so the offsets depend on how the states there are filled.", "The joined cell has rearranged, moving an atom of Pd in PdSe by 1.9 Å, and another search could end elsewhere.", "Alone, the slab of PdSe has rearranged, moving an atom of Pd by 1.8 Å, much as in the joined cell. Its bare levels are that slab's, and the work is measured against it."]}, "run_times": ["structure search with the learned potential PET-MAD and D3 (168 atoms): 275 s on 16 vCPUs (Intel Xeon).", "r²SCAN+rVV10 potentials and edges of a bulk crystal in our DFT code, 2 runs (6 to 48 atoms): 5 to 15 s each on 16 vCPUs (AMD EPYC).", "HSE06 band edges of a bulk crystal in our DFT code (6 atoms): 15 s on 16 vCPUs (AMD EPYC).", "HSE06 band edges of a bulk crystal in our DFT code (48 atoms): 32 s on 60 vCPUs (AMD EPYC).", "r²SCAN+rVV10 relaxation of a slab in our DFT code, 5 runs (72 to 168 atoms): 132 to 1,191 s each on 16 vCPUs (Intel Xeon).", "r²SCAN+rVV10 single point of a slab in our DFT code, 5 runs (72 to 168 atoms): 97 to 714 s each on 16 vCPUs (Intel Xeon)."]}